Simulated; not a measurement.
{"property": "how strain changes a point defect's energies", "host": "monoclinic HfO2", "formula": "HfO2", "defect": "Al on a site of Hf paired with W on a site of Hf", "symbol": "Al_Hf–W_Hf", "method": "Plane-wave PAW DFT, in a supercell of 144 sites with one k-point away from Γ, Gaussian smearing of 0.01 eV and no symmetry, at 0 K and without vibrations, dispersion or spin–orbit coupling. Each charge starts from its own lowest site, structure and spin, which a search of many sites, rebonded shapes and random moves had found in r²SCAN and HSE06, without strain and with an older build. HSE06 relaxed the atoms to 0.005 eV/Å without strain, and to 0.01 at each strain of the series. DD-r²SCAN and r²SCAN each moved the atoms again, without strain. Each method has its own lattice and elastic constants, and its cutoff's middle is 510 eV in HSE06, 570 eV in DD-r²SCAN and 570 eV in r²SCAN. DD-r²SCAN is a dielectric-dependent global hybrid on r²SCAN, whose 22.0% of exact exchange is the inverse of r²SCAN's optical permittivity. Each relaxed cell was searched for lower electronic states, with an open shell's net spin held. A strained one starts from the unstrained structure and magnetic order, so another form may come lower under strain. Dipoles come from the stress less the perfect supercell's, averaged over the defect's own symmetry. Charged formation energies have Kumagai and Oba's correction, with r²SCAN's static permittivity and its slope in the strain. Their dipoles take the band edge's own slope, in place of the program's estimated offset.", "known_error": "Against measurements, and as a share of their mean size, HSE06 missed the volumes of 12 dopants in Si, Ge, GaAs and diamond by 20% on average, the pressure shifts of 16 levels in Si, Ge, GaAs and InP by 19%, and the traceless dipoles of 6 defects in Si and diamond by 26%, with every clear sign right. Most of those levels' shifts are largely the band's own. No other host was checked, and so no oxide or nitride.", "definitions": "Strain and stress are positive in tension. The conventional cell's a lies along x and its b in the plane of x and y, and tensors are listed as xx, yy, zz, yz, xz and xy. The elastic dipole is minus the formation energy's slope in the strain, with the atoms' chemical potentials fixed. The relaxation volume is that energy's slope in the pressure, where 1 Å³ is 6.24 meV/GPa. It's the crystal's change of volume at a fixed number of sites. An atom's listed neighbours are only its nearest, and may leave out bonds that are over about a tenth longer. A charged defect's values depend on where its electrons go, and have the Fermi level tied to the valence band's top unless they name the conduction band. Where a strain splits either edge, dipoles and slopes take its mean, while the series takes the highest valence state and the lowest conduction one. Under biaxial strain the crystal is a film on the named plane with a free face, and under uniaxial stress a bar along the named direction with free sides, both by linear elasticity. The values hold only for the printed form and its copies under the host's symmetry. Any form on an unlike site or along an unlike bond wasn't strained, though it can lie close in energy and have slopes of the other sign.", "notes": ["By the search it can also take the charge -5, -2 and +2, at which it wasn't strained.", "All the methods share a supercell and k-point that needn't have the host's symmetry. Where an unpaired electron has nearly equal orbitals to choose from, that can pick one or turn the dipole."], "host_crystal": {"space_group": "P2_1/c", "a_b_c_Å": {"HSE06": [5.127, 5.174, 5.302], "DD-r²SCAN": [5.102, 5.164, 5.274], "r²SCAN": [5.113, 5.182, 5.295]}, "β_in_HSE06_degrees": 99.6, "volume_per_atom_Å3": {"HSE06": 11.56, "DD-r²SCAN": 11.42, "r²SCAN": 11.53}, "bulk_modulus_GPa": {"HSE06": 209, "DD-r²SCAN": 202, "r²SCAN": 195}, "elastic_constants_in_HSE06_GPa": {"C11": 358, "C12": 180, "C13": 107, "C15": 45, "C22": 421, "C23": 174, "C25": -9, "C33": 305, "C35": 2, "C44": 97, "C46": -11, "C55": 101, "C66": 141}, "band_gap_eV": {"HSE06": 5.72, "DD-r²SCAN": 6.59, "r²SCAN": 4.59}, "gap_under_pressure_meV_per_GPa": {"HSE06": 0.4, "DD-r²SCAN": 7.8, "r²SCAN": 5.4}, "dipole_to_add_per_unit_charge_for_the_conduction_band_in_HSE06_eV": [0.9, 1.7, -2.1, 0.0, -2.7, 0.0]}, "states": [{"charge": 1, "net_spin_μB": 0, "structure_in_HSE06": {"point_group_within_0.1_Å": "1", "in_words": "One Al has 5 O at 1.85 to 2.02 Å and 1 O at 2.18 Å, and lies 0.31 Å from a site of Hf, which in the perfect crystal has 7 neighbours at a mean 2.15 Å. One W has 5 O at 1.85 to 2.01 Å and 2 O at 2.20 to 2.29 Å, and lies on a site of Hf, which in the perfect crystal has 7 neighbours at a mean 2.15 Å. The host's other largest moves are O by 0.43 Å.", "nearest_atoms_Å": ["Al -0.19 -1.12 1.42", "W 0.19 1.12 -1.42", "O 1.42 -2.03 1.48", "O 1.33 -0.16 -2.13", "O -1.42 0.40 -0.78", "O 1.72 2.25 -1.14", "O 0.52 -0.28 2.98", "O 0.77 0.51 0.34", "O -1.27 -2.47 2.40", "O -0.93 -2.15 -0.12", "O -0.42 2.54 -2.70", "O -1.71 0.07 2.00", "O -0.84 0.17 -3.10", "O -0.86 2.76 -0.22"]}, "Bader_charges_and_volumes_in_HSE06": "Al +2.59 e and 3.6 Å³; W +3.22 e and 8.7 Å³; the perfect host's Hf +2.77 e and 9.8 Å³; the perfect host's O -1.39 e and 12.5 Å³", "elastic_dipole_eV": {"HSE06": [-18.0, -17.6, -5.9, 0.8, 0.5, -1.4], "DD-r²SCAN": [-18.7, -19.3, -6.6, 0.8, 0.7, -1.7], "r²SCAN": [-16.9, -17.6, -5.5, 1.0, 0.7, -1.8]}, "relaxation_volume_Å3": {"HSE06": -9.5, "DD-r²SCAN": -9.9, "r²SCAN": -9.2}, "relaxation_volume_with_the_Fermi_level_at_the_conduction_band_Å3": {"HSE06": -9.4, "DD-r²SCAN": -8.7, "r²SCAN": -8.3}, "slopes_of_the_formation_energy": {"meV_per_%_of_biaxial_strain": {"(0 0 1)": {"HSE06": 303, "DD-r²SCAN": 320, "r²SCAN": 294}}, "meV_per_%_of_strain_under_uniaxial_stress": {"[1 0 0]": {"HSE06": 107, "DD-r²SCAN": 108, "r²SCAN": 98}}}}, {"charge": 0, "net_spin_μB": 1, "structure_in_HSE06": {"point_group_within_0.04_Å": "1", "in_words": "One W has 7 O at 1.93 to 2.21 Å, and lies on a site of Hf, which in the perfect crystal has 7 neighbours at a mean 2.15 Å. One Al has 6 O at 1.85 to 2.19 Å, and lies 0.27 Å from a site of Hf, which in the perfect crystal has 7 neighbours at a mean 2.15 Å. The host's other largest moves are O by 0.37 Å. The largest moments, in μB, are 0.75 on W.", "nearest_atoms_Å": ["Al 0.96 0.18 1.63", "W -0.96 -0.17 -1.64", "O 2.49 -0.86 1.73", "O 1.58 0.88 3.29", "O 1.84 1.60 0.69", "O -2.07 -1.59 -0.93", "O -0.58 1.35 -0.48", "O -2.62 0.90 -1.94", "O -0.64 1.27 2.27", "O 0.52 -1.26 -2.56", "O -1.68 -0.82 -3.45", "O -0.20 -1.28 2.59", "O 0.15 -1.04 0.00", "O 0.11 1.28 -2.89"]}, "Bader_charges_and_volumes_in_HSE06": "W +2.88 e and 9.7 Å³; Al +2.59 e and 3.6 Å³", "elastic_dipole_eV": {"HSE06": [-14.2, -21.6, -8.2, -1.0, 1.9, -5.7], "DD-r²SCAN": [-14.0, -22.9, -7.3, -1.0, 1.7, -6.0], "r²SCAN": [-12.8, -21.3, -6.6, -1.1, 1.6, -6.0]}, "relaxation_volume_Å3": {"HSE06": -9.7, "DD-r²SCAN": -9.0, "r²SCAN": -8.6}, "slopes_of_the_formation_energy": {"meV_per_%_of_biaxial_strain": {"(0 0 1)": {"HSE06": 289, "DD-r²SCAN": 304, "r²SCAN": 283}}, "meV_per_%_of_strain_under_uniaxial_stress": {"[1 0 0]": {"HSE06": 57, "DD-r²SCAN": 51, "r²SCAN": 46}}}}, {"charge": -1, "net_spin_μB": 2, "structure_in_HSE06": {"point_group_within_0.04_Å": "1", "in_words": "One Al has 6 O at 1.85 to 2.12 Å, and lies 0.27 Å from a site of Hf, which in the perfect crystal has 7 neighbours at a mean 2.15 Å. One W has 7 O at 2.04 to 2.20 Å, and lies on a site of Hf, which in the perfect crystal has 7 neighbours at a mean 2.15 Å. The largest moments, in μB, are 1.53 on W.", "nearest_atoms_Å": ["Al 1.37 0.16 -0.96", "W -1.37 -0.16 0.95", "O 2.91 -0.85 -0.84", "O 1.99 0.90 0.70", "O 2.29 1.63 -1.86", "O -3.08 0.93 0.74", "O -2.17 -0.84 -0.79", "O 0.21 -1.23 0.04", "O -2.62 -1.62 1.75", "O 0.59 -1.05 -2.50", "O -0.29 1.28 -0.25", "O -0.80 1.31 2.40", "O -0.32 -1.17 2.60"]}, "Bader_charges_and_volumes_in_HSE06": "Al +2.58 e and 3.6 Å³; W +2.49 e and 11.3 Å³", "elastic_dipole_eV": {"HSE06": [-8.0, -18.3, -8.6, -0.1, 0.6, -4.4], "DD-r²SCAN": [-6.9, -19.2, -6.4, -0.2, 0.4, -4.5], "r²SCAN": [-6.5, -18.2, -6.3, -0.2, 0.4, -4.4]}, "relaxation_volume_Å3": {"HSE06": -7.4, "DD-r²SCAN": -5.9, "r²SCAN": -5.9}, "relaxation_volume_with_the_Fermi_level_at_the_conduction_band_Å3": {"HSE06": -7.5, "DD-r²SCAN": -7.1, "r²SCAN": -6.8}, "slopes_of_the_formation_energy": {"meV_per_%_of_biaxial_strain": {"(0 0 1)": {"HSE06": 186, "DD-r²SCAN": 201, "r²SCAN": 188}}, "meV_per_%_of_strain_under_uniaxial_stress": {"[1 0 0]": {"HSE06": 2, "DD-r²SCAN": -11, "r²SCAN": -11}}}}], "levels": [{"transition": "(+1/0)", "notes": ["These charges' lowest forms are different centres, on unlike sites, along unlike axes or with their parts exchanged. So this level and its shifts hold only if the defect can move from one to the other."], "above_the_valence_band_eV": {"HSE06": 3.22, "DD-r²SCAN": 3.56, "r²SCAN": 2.62}, "growth_of_its_distance_from_the_valence_band_meV_per_GPa": {"HSE06": -1, "DD-r²SCAN": 6, "r²SCAN": 4}, "growth_of_its_distance_from_the_conduction_band_meV_per_GPa": {"HSE06": 2, "DD-r²SCAN": 2, "r²SCAN": 2}}, {"transition": "(0/-1)", "notes": ["These charges' lowest forms are different centres, on unlike sites, along unlike axes or with their parts exchanged. So this level and its shifts hold only if the defect can move from one to the other."], "above_the_valence_band_eV": {"HSE06": 3.86, "DD-r²SCAN": 4.2, "r²SCAN": 3.18}, "growth_of_its_distance_from_the_valence_band_meV_per_GPa": {"HSE06": 14, "DD-r²SCAN": 19, "r²SCAN": 17}, "growth_of_its_distance_from_the_conduction_band_meV_per_GPa": {"HSE06": -14, "DD-r²SCAN": -12, "r²SCAN": -11}}], "agreement_of_the_methods": "Each of the defect's volumes and slopes has 3 methods. Of the 14 that aren't close to zero, they differ on the sign of 2 (the uniaxial slope for the charge -1 on [1 0 0] and the shift of (+1/0) from the valence band), and their range is a median 11% of the largest size. They differ on the order of the charges' volumes.", "series_in_HSE06": {"hydrostatic_pressure": {"volume_change_%": [-1.5, 0.0, 1.5], "pressure_GPa": [3.05, 0.0, -3.16], "band_gap_eV": [5.732, 5.718, 5.723], "charge_+1": {"change_in_formation_energy_meV": [-190, 0, 166], "the_same_at_the_conduction_band_meV": [-176, 0, 171], "mean_distance_from_Al_to_its_5_nearest_O_Å": [1.953, 1.952, 1.945], "mean_distance_from_W_to_its_5_nearest_O_Å": [1.923, 1.922, 1.92]}, "charge_0": {"change_in_formation_energy_meV": [-184, 0, 188], "mean_distance_from_W_to_its_6_nearest_O_Å": [2.02, 2.025, 2.03], "mean_distance_from_Al_to_its_4_nearest_O_Å": [1.925, 1.929, 1.933]}, "charge_-1": {"change_in_formation_energy_meV": [-132, 0, 156], "mean_distance_from_Al_to_its_4_nearest_O_Å": [1.934, 1.945, 1.958], "mean_distance_from_W_to_its_7_nearest_O_Å": [2.103, 2.112, 2.121]}, "(+1/0)_between_different_centres_above_the_valence_band_eV": [3.226, 3.22, 3.242], "(0/-1)_between_different_centres_above_the_valence_band_eV": [3.908, 3.856, 3.824]}, "biaxial_strain_on_(0 0 1)": {"strain_%": [-2.0, -1.0, 0.0, 1.0, 2.0], "stress_GPa": [-8.91, -4.41, 0.0, 4.24, 8.28], "volume_change_per_unit_strain": 1.08, "band_gap_eV": [5.882, 5.782, 5.718, 5.67, 5.63], "rise_of_the_valence_top_beyond_its_mean_slope_meV": [-37, -8, 0, -7, -28], "charge_+1": {"change_in_formation_energy_meV": [-728, -333, 0, 266, 460], "the_same_at_the_conduction_band_meV": [-564, -270, 0, 218, 371], "mean_distance_from_Al_to_its_5_nearest_O_Å": [1.95, 1.954, 1.952, 1.944, 1.937], "mean_distance_from_W_to_its_5_nearest_O_Å": [1.913, 1.918, 1.922, 1.924, 1.926]}, "charge_0": {"change_in_formation_energy_meV": [-632, -304, 0, 274, 514], "mean_distance_from_W_to_its_6_nearest_O_Å": [2.016, 2.02, 2.025, 2.029, 2.033], "mean_distance_from_Al_to_its_4_nearest_O_Å": [1.909, 1.919, 1.929, 1.941, 1.951]}, "charge_-1": {"change_in_formation_energy_meV": [-401, -195, 0, 178, 337], "mean_distance_from_Al_to_its_4_nearest_O_Å": [1.923, 1.933, 1.945, 1.96, 1.978], "mean_distance_from_W_to_its_7_nearest_O_Å": [2.099, 2.105, 2.112, 2.118, 2.125]}, "(+1/0)_between_different_centres_above_the_valence_band_eV": [3.315, 3.249, 3.22, 3.227, 3.274], "(0/-1)_between_different_centres_above_the_valence_band_eV": [4.088, 3.965, 3.856, 3.761, 3.679]}, "uniaxial_stress_along_[1 0 0]": {"strain_%": [-1.0, 0.0, 1.0], "stress_GPa": [-2.48, 0.0, 2.59], "volume_change_per_unit_strain": 0.49, "band_gap_eV": [5.737, 5.718, 5.7], "charge_+1": {"change_in_formation_energy_meV": [-105, 0, 106], "the_same_at_the_conduction_band_meV": [-86, 0, 87], "mean_distance_from_Al_to_its_5_nearest_O_Å": [1.953, 1.952, 1.952], "mean_distance_from_W_to_its_5_nearest_O_Å": [1.921, 1.922, 1.923]}, "charge_0": {"change_in_formation_energy_meV": [-54, 0, 58], "mean_distance_from_W_to_its_6_nearest_O_Å": [2.023, 2.025, 2.026], "mean_distance_from_Al_to_its_4_nearest_O_Å": [1.922, 1.929, 1.937]}, "charge_-1": {"change_in_formation_energy_meV": [1, 0, 5], "mean_distance_from_Al_to_its_4_nearest_O_Å": [1.942, 1.945, 1.947], "mean_distance_from_W_to_its_7_nearest_O_Å": [2.109, 2.112, 2.114]}, "(+1/0)_between_different_centres_above_the_valence_band_eV": [3.27, 3.22, 3.173], "(0/-1)_between_different_centres_above_the_valence_band_eV": [3.911, 3.856, 3.803]}}, "run_times": ["HSE06 relaxation and search for lower states of the perfect supercell, in the DFT code (144 atoms): 42 s on one H200.", "HSE06 relaxation and search for lower states, in the DFT code, 3 runs (144 atoms): 39 to 63 s each on one H100.", "HSE06 relaxations and searches for lower states under strain of the perfect supercell, in the DFT code, 2 runs (144 atoms): 76 to 92 s each on one H200.", "HSE06 relaxations and searches for lower states under strain of the perfect supercell, in the DFT code (144 atoms): 138 s on one H100.", "HSE06 relaxations and searches for lower states under strain, in the DFT code, 3 runs (144 atoms): 283 to 358 s each on one H100.", "DD-r²SCAN relaxation and search for lower states of the perfect supercell, in the DFT code (144 atoms): 56 s on one H200.", "DD-r²SCAN relaxation and search for lower states, in the DFT code, 3 runs (144 atoms): 60 to 78 s each on one H100.", "r²SCAN relaxation and search for lower states of the perfect supercell, in the DFT code (144 atoms): 178 s on 16 vCPUs (AMD EPYC).", "r²SCAN relaxation and search for lower states, in the DFT code, 3 runs (144 atoms): 281 to 434 s each on 16 vCPUs (AMD EPYC 9755)."]}